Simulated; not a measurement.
{"formula": "FrCeS2", "space_group": "P6_3/mmc", "property": "band gap", "method": {"name": "HSE06, without phonons or spin–orbit coupling", "program": "dft", "known_error": "We have no test on such magnets, and in our tests on 44 magnetic insulators of 3d metals HSE06 missed the measured gap by 0.7 eV on average."}, "notes": ["Spin–orbit coupling, which is left out, splits a partly filled f shell, and may change this gap markedly.", "The remaining notes are on the crystal's structure and ground state.", "Nearly all the compounds of Fr from which the hull is built are copies of like elements' compounds, so a missing competing phase is likelier than usual.", "r²SCAN leaves the 4f electron of trivalent Ce at the Fermi level, which can make an insulator a metal. A partly filled 4f shell has several states in r²SCAN, and a calculation can end in one that is up to 0.1 eV per atom above the lowest.", "r²SCAN+rVV10 can choose the wrong magnetic order, or give one to a crystal that really has none."], "caution": "The crystal's structure or ground state is in some doubt; see the notes after the results.", "structure": {"cell": {"a": 4.269, "c": 16.335}, "sites": [["Fr", "2c", "1/3", "2/3", 0.25], ["Ce", "2a", 0, 0, 0], ["S", "4f", "1/3", "2/3", 0.5917]], "relaxed_in": "r²SCAN+rVV10", "starting_structure": "a guess, made by putting other elements into another crystal's structure, with its cell estimated from like compounds, by learned potentials and a fit to DFT's volumes"}, "values": {"band_gap_eV": 2.86, "gap_type": "direct", "valence_top_at": "M", "conduction_bottom_at": "M", "least_direct_gap_eV": 2.86, "band_gap_with_spin_orbit_eV": null}, "ground_state": {"method": "r²SCAN+rVV10", "program": "dft", "energy_above_hull_meV_per_atom": 0, "band_gap_eV": 0.69, "band_gap_with_spin_orbit_eV": 0.66, "magnetic_order": "ferromagnetic", "kind_of_order_is_decided_in_this_method": false}, "notes_on_the_results": {"notes": ["Both edges belong to the majority spin.", "The valence bands are as high at K, to within 0.01 eV.", "HSE06 with spin–orbit coupling isn't set up here for magnets. The change that the coupling makes in r²SCAN+rVV10 would leave a gap of 2.83 eV, but what it does to this partly filled shell there needn't hold in HSE06.", "The remaining notes are on the crystal's structure and ground state.", "The magnetic order is undecided, since the lowest states are too close to rank with confidence.", "The gap depends on the order: in r²SCAN+rVV10 and on the same k-points, another state, with opposed spins and no net moment, has a gap that is 0.08 eV wider."]}, "run_times": {"this_property": ["HSE06 single point with band energies (8 atoms, 50 k-points, bands at 4 k-points, spin-polarised): 6.2 min on 16 vCPUs (Intel Xeon)."]}}